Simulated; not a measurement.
{"formula": "La2Cr2Si2N", "space_group": "C2/m", "property": "magnetic ordering temperature, exchange couplings and magnons", "method": {"name": "r²SCAN linear response, with a classical Monte Carlo", "program": "The DFT code and UppASD 6.0.2"}, "notes": ["These values belong to the calculated collinear order, which may well not be the real one, and another order would have others.", "The spins are turned slightly, with all the electrons free to relax, and the energy is mapped on E = −Σ J e·e over pairs of unit vectors, so a positive J favours parallel spins.", "The Curie–Weiss temperature is much rougher than an ordering temperature, and can have the wrong sign where couplings compete.", "A coupling's neighbours are the number of such pairs that an atom of its first site has, on average.", "The remaining notes are on the crystal's structure and ground state.", "r²SCAN can give a metal moments that are too large, or that the real one lacks, and can choose the wrong order."], "caution": "Some of these results are doubtful; see the notes after them.", "values": {"neel_temperature_K": 972, "mean_field_temperature_K": 1410, "curie_weiss_temperature_K": -930, "model_keeps_the_order": true, "magnon_bandwidth_meV": 315, "fastest_magnon_speed_km_per_s": 92, "mean_spins_with_what_they_induce_μB": {"Cr": 2.74}, "chief_couplings": [{"pair": "Cr–Cr", "distance_Å": 2.85, "neighbours": 2, "spins": "opposed", "J_meV": -100.8}, {"pair": "Cr–Cr", "distance_Å": 3.95, "neighbours": 1, "spins": "opposed", "J_meV": -46.7}, {"pair": "Cr–Cr", "distance_Å": 3.98, "neighbours": 2, "spins": "parallel", "J_meV": 21.8}, {"pair": "Cr–Cr", "distance_Å": 6.21, "neighbours": 4, "spins": "parallel", "J_meV": 5.0}, {"pair": "Cr–Cr", "distance_Å": 6.76, "neighbours": 1, "spins": "opposed", "J_meV": -14.9}, {"pair": "Cr–Cr", "distance_Å": 6.91, "neighbours": 2, "spins": "opposed", "J_meV": -9.2}, {"pair": "Cr–Cr", "distance_Å": 8.88, "neighbours": 2, "spins": "opposed", "J_meV": -5.2}, {"pair": "Cr–Cr", "distance_Å": 8.88, "neighbours": 2, "spins": "parallel", "J_meV": -0.3}]}, "structure": {"cell": {"a": 11.324, "b": 3.976, "c": 7.393, "beta": 128.48}, "sites": [["La", "4i", 0.4319, 0, 0.7133], ["Cr", "4i", 0.2021, 0, 0.0799], ["Si", "4i", 0.137, 0, 0.681], ["N", "2a", 0, 0, 0]], "relaxed_in": "r²SCAN", "starting_structure": "a guess, made by putting other elements into a known structure and scaling its cell"}, "ground_state": {"method": "r²SCAN", "program": "dft", "energy_above_hull_meV_per_atom": 34, "magnetic_order": "antiferromagnetic"}, "notes_on_the_results": {"notes": ["In this calculation it is a metal.", "All of one atom's couplings add up to: Cr +364 meV. In such a sum each counts as positive where it favours this order. The model fades them out between 12 and 24 Å, and each sum is of the faded ones, though the chief couplings are given whole. In the model, parallel spins lie 302 meV per spin above this order, with the structure held.", "In the model this order is stable against every small turn, so no spiral, canting or other order lies lower.", "The magnons are from linear spin-wave theory without anisotropy. The higher magnons would be broadened by the electrons' spin flips.", "The response is on a k-mesh of 756 points, with a smearing of 0.1 eV.", "A metal's distant couplings converge slowly. In our test on 142 metals of up to 16 atoms, by the force theorem, a k-mesh 1.5 times as fine, with the couplings faded out by 36 Å, changed the mean-field temperature by a median 1%. It changed those stiffnesses and magnon speeds that we would give as values by a median 3%, and one in ten by over 14%, and it reversed the order's stability against small turns in 9 of the metals.", "The remaining notes are on the crystal's structure and ground state.", "The crystal's relaxation moved far from the starting structure."]}, "run_times": {"this_property": ["r²SCAN single point (7 atoms, 120 k-points, spin-polarised, light settings): 16 s on 4 vCPUs (AMD EPYC).", "r²SCAN single point with exchange couplings (7 atoms, 756 k-points, spin-polarised): 11 min on 16 vCPUs (Intel Xeon).", "UppASD, classical Heisenberg Monte Carlo temperature scan with the model's ground state and spin waves (2 spins and 889 couplings per cell, supercells of some thousands of spins): 7.2 min on 2 vCPUs (AMD EPYC).", "Together these used 3.2 vCPU-hours."]}}